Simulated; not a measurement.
{"formula": "ZrTe2At2", "space_group": "P-1", "property": "Bader charges", "method": {"name": "r²SCAN+rVV10, with Bader's analysis of the density", "program": "our DFT code", "known_error": "In our tests on over 100 crystals, our DFT code's and VASP's mean charges of an element differed by 0.01 e in the median, and by about 0.3 e at most, in perchlorates, where our DFT code's match a calculation with all the electrons."}, "notes": ["A Bader charge is not an oxidation state: in a salt it's usually smaller, and in an alloy it also counts how the atoms share the space.", "Our own script averages the atoms' charges, and gives any maximum of the density on a bond between two like atoms of a non-metal or metalloid to those atoms.", "The values leave out spin–orbit coupling.", "The remaining notes are on the crystal's structure and ground state.", "Nearly all the compounds of At from which the hull is built are copies of like elements' compounds, so a missing competing phase is likelier than usual.", "Spin–orbit coupling, left out unless a result names it, is strong in At. In our r²SCAN tests it raised four astatides' formation energies by 0.2 eV per At atom, lowered KAtF₄'s by as much, and narrowed the astatides' gaps by up to 0.9 eV.", "The ground state's two gaps alone don't show whether spin–orbit coupling has inverted the bands.", "Without spin–orbit coupling, a narrow gap in r²SCAN+rVV10 of a compound of Sb, Te, Hg or Tl can be too wide as well as too narrow.", "With spin–orbit coupling a gap in r²SCAN+rVV10 is usually too narrow, unless the bands are inverted, so it needn't be nearer the real one than the gap without."], "structure": {"cell": {"a": 7.592, "b": 7.757, "c": 8, "alpha": 67.93, "beta": 69.26, "gamma": 60.79}, "sites": [["Zr", "2i", 0.1316, 0.2303, 0.0023], ["Te", "2i", 0.0833, 0.5862, 0.6717], ["Te", "2i", 0.2608, 0.4674, 0.1141], ["At", "2i", 0.1765, 0.9848, 0.7567], ["At", "2i", 0.41, 0.8509, 0.2444]], "relaxed_in": "r²SCAN+rVV10", "starting_structure": "a guess, made by putting other elements into another crystal's structure, with its cell estimated from like compounds, by learned potentials and a fit to DFT's volumes"}, "values": {"mean_charges_e": {"Zr": 1.73, "Te": -0.38, "At": -0.49}, "mean_basin_volumes_Å3": {"Zr": 15.3, "Te": 38.7, "At": 46.5}}, "ground_state": {"method": "r²SCAN+rVV10", "program": "our DFT code", "energy_above_hull_meV_per_atom": 16, "magnetic_order": "none"}, "run_times": {"this_property": ["Our DFT code, r²SCAN+rVV10 single point with Bader charges (10 atoms, 5×5×5 k-mesh): 21 s on 16 vCPUs (Intel Xeon)."]}}